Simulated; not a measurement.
{"formula": "Mg2Ni2Ga", "space_group": "Immm", "property": "orbital make-up of the electronic states", "method": {"name": "r²SCAN, with Löwdin's projections of the states", "program": "our DFT code", "known_error": "In our tests on 61 crystals, our DFT code and VASP agreed within 0.05 eV on a centre and 1 point on a share nine times in ten, but another choice of orbitals often changes a share by 10 to 60% of itself, and typically moves a centre by 0.1 eV, or by 0.3 for an early metal's d and 0.7 for a metal's p."}, "notes": ["Our DFT code projects the states on free atoms' orbitals, made orthogonal by Löwdin's method, and our own script averages over energy, so counts and shares are approximate.", "A shell's centre is the mean energy of the middle 80% of its filled states, over all its element's atoms, and its marks are the means around their 10% and 90% points. Its count includes its share of the bonds, so a formally empty shell has one too.", "Energies are from the Fermi level, and states are counted down to −12 eV, or −17 for Ga 4s and Ga 4p. A shell may have gaps between its marks, so its centre is a mean and needn't be a level. Weight in a distant band can pull a mark far out, and the centre too.", "Densities of states are of both spins, and are converged to about 5%, except beside narrow peaks and in dips. Those at the Fermi level are averaged over about 0.1 eV, so beside a steep edge they take in its tail.", "The rest of the states lies in shells that aren't named, such as most elements' outer s, or in no orbital, as between the atoms. Most metals' empty p shells aren't projected on, so their neighbours' counts and shares take in part of that weight."], "structure": {"cell": {"a": 3.844, "b": 5.081, "c": 7.724}, "sites": [["Mg", "4i", 0, 0, 0.3033], ["Ni", "4g", 0, 0.2646, 0], ["Ga", "2b", 0, 0.5, 0.5]], "relaxed_in": "r²SCAN", "starting_structure": "a guess, made by putting other elements into a known structure and scaling its cell"}, "values": {"filled_shells": {"Ni 3d": {"electrons_per_atom": 9.0, "centre_eV": -1.81, "lower_mark_eV": -3.0, "upper_mark_eV": -0.9}, "Ga 4s": {"electrons_per_atom": 1.5, "centre_eV": -6.87, "lower_mark_eV": -8.8, "upper_mark_eV": -2.1}, "Ga 4p": {"electrons_per_atom": 3.0, "centre_eV": -3.45, "lower_mark_eV": -5.6, "upper_mark_eV": -0.8}}, "states_at_the_fermi_level_per_eV_per_atom": 0.44, "mean_states_per_eV_per_atom_in_ranges_from_the_fermi_level": {"−1.5 to 0 eV": 0.96, "−0.3 to 0 eV": 0.43, "0 to 0.3 eV": 0.41, "0 to 1.5 eV": 0.36}, "shares_at_the_fermi_level_percent": {"Ni 3d": 41, "Ga 4p": 25, "Ga 4s": 3, "the rest": 31}, "states_at_the_fermi_level_per_eV_per_atom_of_its_element": {"Ni 3d": 0.46, "Ga 4s": 0.07, "Ga 4p": 0.55}}, "ground_state": {"method": "r²SCAN", "program": "our DFT code", "energy_above_hull_meV_per_atom": 49, "magnetic_order": "none"}, "notes_on_the_results": {"notes": ["Within 1.5 eV of the Fermi level the density of states, per eV and atom and averaged over about 0.1 eV, is highest (2.71) at the lower end of that range. Within 1.5 eV of the Fermi level it is lowest (0.28) at +1.10 eV."]}, "run_times": {"this_property": ["Our DFT code, r²SCAN single point with density of states (5 atoms, 12×12×12 k-mesh, 21×21×21 k-mesh for the density of states): 23 s on 16 vCPUs (Intel Xeon)."]}}